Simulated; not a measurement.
{"formula": "La5Ru2Te2", "space_group": "Cmce", "property": "orbital make-up of the electronic states", "method": {"name": "r²SCAN+rVV10, with Löwdin's projections of the states", "program": "our DFT code", "known_error": "In our tests on 61 crystals, our DFT code and VASP agreed within 0.05 eV on a centre and 1 point on a share nine times in ten, but another choice of orbitals often changes a share by 10 to 60% of itself, and typically moves a centre by 0.1 eV, or by 0.3 for an early metal's d and 0.7 for a metal's p."}, "notes": ["Our DFT code projects the states on free atoms' orbitals, made orthogonal by Löwdin's method, and our own script averages over energy, so counts and shares are approximate.", "A shell's centre is the mean energy of the middle 80% of its filled states, over all its element's atoms, and its marks are the means around their 10% and 90% points. Its count includes its share of the bonds, so a formally empty shell has one too.", "Energies are from the Fermi level, and states are counted down to −12 eV, or −17 for La 5d, Te 5s and Te 5p. A shell may have gaps between its marks, so its centre is a mean and needn't be a level. Weight in a distant band can pull a mark far out, and the centre too.", "Densities of states are of both spins, and are converged to about 5%, except beside narrow peaks and in dips. Those at the Fermi level are averaged over about 0.1 eV, so beside a steep edge they take in its tail.", "The rest of the states lies in shells that aren't named, such as most elements' outer s, or in no orbital, as between the atoms. Most metals' empty p shells aren't projected on, so their neighbours' counts and shares take in part of that weight.", "The d shell of La is wide enough to take in part of the neighbours' states, so its weight in the filled states and at the Fermi level can be too high.", "The f shell of La is empty in the free atom, so its count is mixed in from other states, and its weight in the filled states and at the Fermi level depends much on the projection.", "These states are calculated without spin–orbit coupling, which would split Te 5p."], "caution": "The crystal's structure or ground state is in some doubt; see the notes after the results.", "structure": {"cell": {"a": 16.222, "b": 8.059, "c": 8.032}, "sites": [["La", "4a", 0, 0, 0], ["La", "16g", 0.1161, 0.1629, 0.3381], ["Ru", "8f", 0, 0.1485, 0.6448], ["Te", "8d", 0.2078, 0, 0]], "relaxed_in": "r²SCAN+rVV10", "starting_structure": "a guess, made by putting other elements into a known structure and scaling its cell"}, "values": {"filled_shells": {"La 5d": {"electrons_per_atom": 2.1, "centre_eV": -2.23, "lower_mark_eV": -5.0, "upper_mark_eV": -0.2}, "La 4f": {"electrons_per_atom": 0.2, "centre_eV": -1.65, "lower_mark_eV": -3.2, "upper_mark_eV": -0.3}, "Ru 4d": {"electrons_per_atom": 7.4, "centre_eV": -1.85, "lower_mark_eV": -2.6, "upper_mark_eV": -1.1}, "Te 5s": {"electrons_per_atom": 1.6, "centre_eV": -11.75, "lower_mark_eV": -11.9, "upper_mark_eV": -11.2}, "Te 5p": {"electrons_per_atom": 4.4, "centre_eV": -3.52, "lower_mark_eV": -4.4, "upper_mark_eV": -2.0}}, "states_at_the_fermi_level_per_eV_per_atom": 0.8, "mean_states_per_eV_per_atom_in_ranges_from_the_fermi_level": {"−1.5 to 0 eV": 0.72, "−0.3 to 0 eV": 0.77, "0 to 0.3 eV": 0.82, "0 to 1.5 eV": 1.02}, "shares_at_the_fermi_level_percent": {"La 5d": 61, "Ru 4d": 11, "La 4f": 7, "Te 5p": 3, "the rest": 18}, "states_at_the_fermi_level_per_eV_per_atom_of_its_element": {"La 5d": 0.87, "La 4f": 0.096, "Ru 4d": 0.4, "Te 5s": 0.017, "Te 5p": 0.12}}, "ground_state": {"method": "r²SCAN+rVV10", "program": "our DFT code", "energy_above_hull_meV_per_atom": 63, "magnetic_order": "ferromagnetic", "kind_of_order_is_decided_in_this_method": false}, "notes_on_the_results": {"notes": ["Within 1.5 eV of the Fermi level the density of states, per eV and atom and averaged over about 0.1 eV, is highest (1.94) at −1.40 eV. It stays above half of that from −2.88 to −1.23 eV, which reaches beyond those 1.5 eV. Within 1.5 eV of the Fermi level it is lowest (0.039) at −0.60 eV.", "The remaining notes are on the crystal's structure and ground state.", "The magnetic order is undecided, since a rougher run with opposed spins, which are slight within the atomic spheres, ended near or below parallel spins and wasn't followed up. DFT often gives a metal weak moments that the real one lacks, so this one's may not be real."]}, "run_times": {"this_property": ["Our DFT code, r²SCAN+rVV10 single point with density of states, 2 runs (18 atoms, 648-point k-mesh for the density of states, spin-polarised): 5.7 min (5×5×5 k-mesh) and 8.3 min (448 k-points) on 16 vCPUs (Intel Xeon)."]}}